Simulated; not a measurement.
{"series": "Wet etching by NH₂O⁻, with 3 further water molecules: SiF₃ bound to another Si through O", "what_changes": "the group that leaves", "about": "These values are gathered from the members' own records, and the series may have further members that aren't given here. A pair of members is compared in the methods that have both. The methods disagree on it if two put it in opposite orders, each by more than any stated margin, and it's otherwise too close to tell if one is within that margin. Signs are counted likewise. A percentage is null where the mean size is within the margin. Agreement between methods doesn't show that they're right.", "quantities": [{"quantity": "the free-energy barrier at 25 °C, in kJ/mol, as the largest rise from the separate reactants, their complex or an intermediate", "methods_and_checks": ["Each cluster is a free molecule, whose name gives the bond that breaks after a dash, or as atoms 1 and 2 of its SMILES, and one step's rate isn't a film's etch rate. The functionals' values are def2-TZVPD single points by PySCF 2.15.1, in SMD water unless another continuum is named, on B3LYP-D4's structures, which a learned potential proposed, and with B3LYP-D4's vibrations. Any CCSD(T) is Psi4 1.11's DLPNO, with MP2's correction to the basis limit and ωB97M-V's solvation. The separate reactants are the cluster alone, and the etchant with its waters, each at 1 mol/L but for water, which is pure. Every method's barrier is along the path whose top is the lowest found by ωB97M-V, though it may start from a minimum beside that path, and every method's highest free energy is on that same path, which needn't be the lowest by the other methods. These calculations missed their check against measurements. ωB97M-V's barriers are 13 kJ/mol (17%) off on average for molecules in water, and order 49 of 53 clearly different pairs rightly, but its differences are about as far off as the measured ones are large. Against films' etch rates it's 27 kJ/mol (30%) off for Si, Ge and their compounds, and 44 (54%) too low for metals' oxides. It orders only 24 of 35 clear pairs of films rightly, and wrongly makes nitride faster than silica in dilute HF, and Ge slower than Si in H₂O₂."], "members": [{"member": "SiF₃–OSiH₃", "note": "Associative.", "ωB97M-V": 58.3, "PBE0-D3(BJ)": 55.3, "r²SCAN-D4": 52.9, "LC-ωPBE-D3(BJ)": 59.2, "CCSD(T)": 63.1, "ωB97M-V in C-PCM": 61.1}, {"member": "SiF₃–OSi(OH)₃", "note": "Associative.", "ωB97M-V": 54.0, "PBE0-D3(BJ)": 59.7, "r²SCAN-D4": 51.4, "LC-ωPBE-D3(BJ)": 55.4, "ωB97M-V in C-PCM": 55.1}], "agreement": {"margin": 4.0, "all methods": {"on_each_member's_sign": {"agree": 2, "disagree": 0}, "on_each_pair's_order": {"agree": 0, "disagree": 1}}, "PBE0-D3(BJ) against ωB97M-V": {"on_each_member's_sign": {"agree": 2, "disagree": 0}, "on_each_pair's_order": {"agree": 0, "disagree": 1}, "mean_difference": 1.35, "mean_absolute_difference_as_percent_of_the_mean_size": 7.7, "mean_absolute_difference_in_changes_between_members_as_percent_of_their_mean_size": 202.3}, "r²SCAN-D4 against ωB97M-V": {"on_each_member's_sign": {"agree": 2, "disagree": 0}, "on_each_pair's_order": {"agree": 0, "disagree": 0, "too_close_to_tell": 1}, "mean_difference": -4.0, "mean_absolute_difference_as_percent_of_the_mean_size": 7.1, "mean_absolute_difference_in_changes_between_members_as_percent_of_their_mean_size": 65.1}, "LC-ωPBE-D3(BJ) against ωB97M-V": {"on_each_member's_sign": {"agree": 2, "disagree": 0}, "on_each_pair's_order": {"agree": 0, "disagree": 0, "too_close_to_tell": 1}, "mean_difference": 1.15, "mean_absolute_difference_as_percent_of_the_mean_size": 2.0, "mean_absolute_difference_in_changes_between_members_as_percent_of_their_mean_size": 11.6}, "ωB97M-V in C-PCM against ωB97M-V": {"on_each_member's_sign": {"agree": 2, "disagree": 0}, "on_each_pair's_order": {"agree": 1, "disagree": 0}, "mean_difference": 1.95, "mean_absolute_difference_as_percent_of_the_mean_size": 3.5, "mean_absolute_difference_in_changes_between_members_as_percent_of_their_mean_size": 39.5}}}, {"quantity": "the path's highest free energy above the separate reactants at 25 °C, in kJ/mol", "methods_and_checks": ["Each cluster is a free molecule, whose name gives the bond that breaks after a dash, or as atoms 1 and 2 of its SMILES, and one step's rate isn't a film's etch rate. The functionals' values are def2-TZVPD single points by PySCF 2.15.1, in SMD water unless another continuum is named, on B3LYP-D4's structures, which a learned potential proposed, and with B3LYP-D4's vibrations. Any CCSD(T) is Psi4 1.11's DLPNO, with MP2's correction to the basis limit and ωB97M-V's solvation. The separate reactants are the cluster alone, and the etchant with its waters, each at 1 mol/L but for water, which is pure. Every method's barrier is along the path whose top is the lowest found by ωB97M-V, though it may start from a minimum beside that path, and every method's highest free energy is on that same path, which needn't be the lowest by the other methods. These calculations missed their check against measurements. ωB97M-V's barriers are 13 kJ/mol (17%) off on average for molecules in water, and order 49 of 53 clearly different pairs rightly, but its differences are about as far off as the measured ones are large. Against films' etch rates it's 27 kJ/mol (30%) off for Si, Ge and their compounds, and 44 (54%) too low for metals' oxides. It orders only 24 of 35 clear pairs of films rightly, and wrongly makes nitride faster than silica in dilute HF, and Ge slower than Si in H₂O₂."], "members": [{"member": "SiF₃–OSiH₃", "ωB97M-V": 40.0, "PBE0-D3(BJ)": 42.0, "r²SCAN-D4": 37.7, "LC-ωPBE-D3(BJ)": 45.1, "CCSD(T)": 45.3, "ωB97M-V in C-PCM": 42.6}, {"member": "SiF₃–OSi(OH)₃", "ωB97M-V": -22.0, "PBE0-D3(BJ)": -21.9, "r²SCAN-D4": -28.1, "LC-ωPBE-D3(BJ)": -17.5, "ωB97M-V in C-PCM": -25.9}], "agreement": {"margin": 4.0, "all methods": {"on_each_member's_sign": {"agree": 2, "disagree": 0}, "on_each_pair's_order": {"agree": 1, "disagree": 0}}, "PBE0-D3(BJ) against ωB97M-V": {"on_each_member's_sign": {"agree": 2, "disagree": 0}, "on_each_pair's_order": {"agree": 1, "disagree": 0}, "mean_difference": 1.05, "mean_absolute_difference_as_percent_of_the_mean_size": 3.4, "mean_absolute_difference_in_changes_between_members_as_percent_of_their_mean_size": 3.1}, "r²SCAN-D4 against ωB97M-V": {"on_each_member's_sign": {"agree": 2, "disagree": 0}, "on_each_pair's_order": {"agree": 1, "disagree": 0}, "mean_difference": -4.2, "mean_absolute_difference_as_percent_of_the_mean_size": 13.5, "mean_absolute_difference_in_changes_between_members_as_percent_of_their_mean_size": 6.1}, "LC-ωPBE-D3(BJ) against ωB97M-V": {"on_each_member's_sign": {"agree": 2, "disagree": 0}, "on_each_pair's_order": {"agree": 1, "disagree": 0}, "mean_difference": 4.8, "mean_absolute_difference_as_percent_of_the_mean_size": 15.5, "mean_absolute_difference_in_changes_between_members_as_percent_of_their_mean_size": 1.0}, "ωB97M-V in C-PCM against ωB97M-V": {"on_each_member's_sign": {"agree": 2, "disagree": 0}, "on_each_pair's_order": {"agree": 1, "disagree": 0}, "mean_difference": -0.65, "mean_absolute_difference_as_percent_of_the_mean_size": 10.5, "mean_absolute_difference_in_changes_between_members_as_percent_of_their_mean_size": 10.5}}}]}